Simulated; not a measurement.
{"series": "The cleavage of fcc Ir, with H between sites, 1 in 2 cells", "what_changes": "the plane", "about": "These values are gathered from the members' own records, and the series may have further members that aren't given here. A pair of members is compared in the methods that have both. The methods disagree on it if two put it in opposite orders, each by more than any stated margin, and it's otherwise too close to tell if one is within that margin. Signs are counted likewise. A percentage is null where the mean size is within the margin. Agreement between methods doesn't show that they're right.", "quantities": [{"quantity": "the change in the relaxed work of separation, in eV for each guest", "methods_and_checks": ["The work of separation is the energy to part the crystal at a cut, per unit area, and so is the sum of the two new faces' energies. The rigid one moves the two sides apart with no atom relaxed, and the traction is its slope with the opening. The relaxed work's change for each guest is the guest's energy on the new face less that in the crystal, which is the segregation energy in Rice and Wang's theory of embrittlement. A negative one weakens the crystal. The number of guests is fixed, as in a fast fracture, and every cell is neutral. r²SCAN relaxed a member in VASP 6.6.1 (a patched build), and any other functional is a single point on its structures, strained to its own lattice but for HSE06 and r²SCAN+rVV10. On the cases calculated so far, the main method passed its check against published measurements, most of them taken from abstracts or at second hand: against hydrogen's measured heats of adsorption on metals, less those of solution, the sign was right in 16 of 16. The size was off by 27% (0.19 eV) at the median of 16, and typically 1.3 times the measured one, and the order was right in 96% of the pairs whose measurements differ by over 30%."], "members": [{"member": "(1 1 1)", "r2SCAN": -1.61, "PBEsol": -1.42, "RPBE": -1.46, "r2SCAN+rVV10": -1.61}, {"member": "(1 0 0)", "r2SCAN": -1.98, "PBEsol": -1.82, "RPBE": -1.79, "r2SCAN+rVV10": -1.98}], "agreement": {"margin": 0.03, "all methods": {"on_each_member's_sign": {"agree": 2, "disagree": 0}, "on_each_pair's_order": {"agree": 1, "disagree": 0}}, "PBEsol against r2SCAN": {"on_each_member's_sign": {"agree": 2, "disagree": 0}, "on_each_pair's_order": {"agree": 1, "disagree": 0}, "mean_difference": 0.175, "mean_absolute_difference_as_percent_of_the_mean_size": 9.7, "mean_absolute_difference_in_changes_between_members_as_percent_of_their_mean_size": 8.1}, "RPBE against r2SCAN": {"on_each_member's_sign": {"agree": 2, "disagree": 0}, "on_each_pair's_order": {"agree": 1, "disagree": 0}, "mean_difference": 0.17, "mean_absolute_difference_as_percent_of_the_mean_size": 9.5, "mean_absolute_difference_in_changes_between_members_as_percent_of_their_mean_size": 10.8}, "r2SCAN+rVV10 against r2SCAN": {"on_each_member's_sign": {"agree": 2, "disagree": 0}, "on_each_pair's_order": {"agree": 1, "disagree": 0}, "mean_difference": 0.0, "mean_absolute_difference_as_percent_of_the_mean_size": 0.0, "mean_absolute_difference_in_changes_between_members_as_percent_of_their_mean_size": 0.0}}}, {"quantity": "the change in the peak of the rigid traction, in per cent", "methods_and_checks": ["The work of separation is the energy to part the crystal at a cut, per unit area, and so is the sum of the two new faces' energies. The rigid one moves the two sides apart with no atom relaxed, and the traction is its slope with the opening. The relaxed work's change for each guest is the guest's energy on the new face less that in the crystal, which is the segregation energy in Rice and Wang's theory of embrittlement. A negative one weakens the crystal. The number of guests is fixed, as in a fast fracture, and every cell is neutral. r²SCAN relaxed a member in VASP 6.6.1 (a patched build), and any other functional is a single point on its structures, strained to its own lattice but for HSE06 and r²SCAN+rVV10. On the cases calculated so far, the main method passed its check against published measurements, most of them taken from abstracts or at second hand: against hydrogen's measured heats of adsorption on metals, less those of solution, the sign was right in 16 of 16. The size was off by 27% (0.19 eV) at the median of 16, and typically 1.3 times the measured one, and the order was right in 96% of the pairs whose measurements differ by over 30%."], "members": [{"member": "(1 1 1)", "r2SCAN": -28.3, "PBEsol": -26.2, "RPBE": -27.9, "r2SCAN+rVV10": -26.9}, {"member": "(1 0 0)", "r2SCAN": -18.4, "PBEsol": -16.6, "RPBE": -18.0, "r2SCAN+rVV10": -17.4}], "agreement": {"margin": 1.0, "all methods": {"on_each_member's_sign": {"agree": 2, "disagree": 0}, "on_each_pair's_order": {"agree": 1, "disagree": 0}}, "PBEsol against r2SCAN": {"on_each_member's_sign": {"agree": 2, "disagree": 0}, "on_each_pair's_order": {"agree": 1, "disagree": 0}, "mean_difference": 1.95, "mean_absolute_difference_as_percent_of_the_mean_size": 8.4, "mean_absolute_difference_in_changes_between_members_as_percent_of_their_mean_size": 3.0}, "RPBE against r2SCAN": {"on_each_member's_sign": {"agree": 2, "disagree": 0}, "on_each_pair's_order": {"agree": 1, "disagree": 0}, "mean_difference": 0.4, "mean_absolute_difference_as_percent_of_the_mean_size": 1.7, "mean_absolute_difference_in_changes_between_members_as_percent_of_their_mean_size": 0.0}, "r2SCAN+rVV10 against r2SCAN": {"on_each_member's_sign": {"agree": 2, "disagree": 0}, "on_each_pair's_order": {"agree": 1, "disagree": 0}, "mean_difference": 1.2, "mean_absolute_difference_as_percent_of_the_mean_size": 5.1, "mean_absolute_difference_in_changes_between_members_as_percent_of_their_mean_size": 4.0}}}]}